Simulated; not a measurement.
{"series": "Clusters of 4 Ti atoms", "what_changes": "the substrate", "about": "These values are gathered from the members' own records, and the series may have further members that aren't given here. A pair of members is compared in the methods that have both. The methods disagree on it if two put it in opposite orders, each by more than any stated margin, and it's otherwise too close to tell if one is within that margin. Signs are counted likewise. A percentage is null where the mean size is within the margin. Agreement between methods doesn't show that they're right.", "quantities": [{"quantity": "heaped less flat, for the whole cluster (positive if flat is lower), in eV", "methods_and_checks": ["Slab DFT in our DFT code, on the lowest flat and heaped clusters that a search with learned potentials and DFT found. Each semilocal method relaxed those, and any hybrid's or VASP's values are single points. A positive binding is a gain. One that breaks or much stretches a bond of the slab counts as reacted, and is used only where no other was found, or where most clusters react. A cluster is heaped if an atom sits on top of others, or stands over 1.2 Å above one and clearly further from the slab, so an upright one counts. Any other is called flat, and can be tilted, puckered or even three-dimensional. Either may be a saddle. This method missed our own marks against measurements. In r²SCAN+rVV10, dimers' binding on metals had a median error of 47% (0.09 eV; always guessing the measured median gives 34%), too strong in 6 of 14, with the right sign in 10 of 11 changes over 0.1 eV. Lone atoms' binding, nearly all on metals, had a median error of 26% (0.53 eV; always guessing the measured median gives 15%), too strong in 21 of 26, with the right sign in 48 of 62 changes over 0.1 eV. Whether the flat cluster of six is the lower gave the observed wetting in 50 of 59 pairs, and wrongly said 'wets' in 9 and 'does not wet' in 0, while guessing that metals alone are wetted gets 50. No nitride, silica or passivated face was among these. The search can miss a form's lowest cluster, and the slab, its mesh or a sheet's cell can be too small. A search of twice the effort from another seed, on 25 random pairs whose surface mostly stays intact, ended over 0.1 eV lower for 8 of 129 structures and as much higher for 1 (by at most 1.2 eV, or 11% of that one's binding against free atoms). It found 6 forms that the first hadn't, and missed 3. With a denser mesh (and a metal one layer thicker) or a wider sheet, the binding per atom of 12 clusters of four against free atoms moved by at most 0.09 eV (2%). Heaped less flat moved by at most 0.11 eV (10% of its mean size), but for one case whose new search missed the lowest heap, by 2.0 eV."], "members": [{"member": "Ag(111)", "r²SCAN+rVV10": 0.36, "RPBE": 0.02, "PBEsol": 0.47}, {"member": "Al(111)", "r²SCAN+rVV10": 0.99, "RPBE": 0.83, "PBEsol": 0.99}, {"member": "Co(0001)", "RPBE": 2.13, "r²SCAN+rVV10": 2.19}, {"member": "Cu(100)", "r²SCAN+rVV10": 1.44, "RPBE": 0.9, "PBEsol": 1.22}, {"member": "Cu(111)", "r²SCAN+rVV10": 0.9, "RPBE": 0.48, "PBEsol": 0.86}, {"member": "Ir(111)", "r²SCAN+rVV10": 3.13, "RPBE": 2.79, "PBEsol": 3.27}, {"member": "Mo(110)", "r²SCAN+rVV10": 2.89, "RPBE": 2.7, "PBEsol": 3.18}, {"member": "Rh(111)", "note": "Its own record lists doubts.", "PBEsol": 3.65, "r²SCAN+rVV10": 3.44}, {"member": "Ru(0001)", "r²SCAN+rVV10": 3.48, "RPBE": 3.24, "PBEsol": 3.74}, {"member": "Ta(110)", "r²SCAN+rVV10": 2.61, "RPBE": 2.42}, {"member": "Ti(0001)", "note": "Its own record lists doubts.", "PBEsol": 2.31, "RPBE": 1.92}, {"member": "TiN(111), with a full layer of O in the places of the next N", "note": "A reacted structure lies 0.3 eV lower in r²SCAN+rVV10. Its own record lists doubts.", "r²SCAN+rVV10": 0.89, "PBEsol": 1.1}, {"member": "a free monolayer of MoS₂, with one top S in 16 missing", "note": "Its flat form's atoms differ in height by 1.1 Å, so that form isn't a level layer. A reacted structure lies 3.5 eV lower in r²SCAN+rVV10. Its own record lists doubts.", "r²SCAN+rVV10": 0.98, "PBEsol": 1.22, "rev-vdW-DF2": 0.96, "HSE06+D3(BJ)": 1.05}, {"member": "bare AlN(10-10)", "note": "Its flat form's atoms differ in height by 1.0 Å, so that form isn't a level layer. Its own record lists doubts.", "r²SCAN+rVV10": 1.81, "PBEsol": 1.96, "rev-vdW-DF2": 1.89, "HSE06+D3(BJ)": 2.0}, {"member": "bare CoSi₂(111), ending in a Si–Co–Si trilayer", "note": "Its flat form's atoms differ in height by 0.8 Å, so that form isn't a level layer.", "r²SCAN+rVV10": 4.56, "RPBE": 3.95}, {"member": "bare GaN(10-10)", "note": "Its flat form's atoms differ in height by 1.1 Å, so that form isn't a level layer. A reacted structure lies 3.7 eV lower in r²SCAN+rVV10. Its own record lists doubts.", "r²SCAN+rVV10": 2.63, "PBEsol": 2.08, "rev-vdW-DF2": 2.13, "HSE06+D3(BJ)": 2.94}, {"member": "bare MgO(100)", "r²SCAN+rVV10": 0.75, "PBEsol": 1.32, "rev-vdW-DF2": 1.03, "HSE06+D3(BJ)": 1.12}, {"member": "bare NiAl(110)", "r²SCAN+rVV10": 1.39, "RPBE": 1.02}, {"member": "bare RuAl(110)", "note": "Its own record lists doubts.", "PBEsol": 3.23, "r²SCAN+rVV10": 3.01, "RPBE": 2.57}, {"member": "bare TaC(100)", "r²SCAN+rVV10": 2.73, "RPBE": 2.25, "PBEsol": 2.77}, {"member": "bare TiC(100)", "note": "A reacted structure lies 0.4 eV lower in r²SCAN+rVV10. Its own record lists doubts.", "r²SCAN+rVV10": 1.47, "RPBE": 1.2}, {"member": "bare TiN(100)", "note": "Its own record lists doubts.", "r²SCAN+rVV10": 2.3, "RPBE": 2.02, "PBEsol": 2.69}, {"member": "bare TiN(111), ending in Ti", "note": "Its own record lists doubts.", "PBEsol": 1.79, "r²SCAN+rVV10": 2.27, "RPBE": 1.87}, {"member": "bare WC(0001), ending in W", "note": "Its own record lists doubts.", "r²SCAN+rVV10": 2.14, "RPBE": 2.13, "PBEsol": 2.6}, {"member": "bare ZrN(100)", "note": "Its own record lists doubts.", "r²SCAN+rVV10": 2.58, "RPBE": 2.01, "PBEsol": 2.88}, {"member": "bare cubic TaN(100), distorted", "note": "A reacted structure lies 1.5 eV lower in PBEsol. In RPBE and r²SCAN+rVV10 its lone adatom is another, from a wider search. Its own record lists doubts.", "PBEsol": 3.13, "r²SCAN+rVV10": 2.66, "RPBE": 2.37}, {"member": "bare monoclinic HfO₂(-111)", "note": "In PBEsol its lone adatom is another, from a wider search. Its own record lists doubts.", "r²SCAN+rVV10": 0.51, "PBEsol": 0.44, "rev-vdW-DF2": 0.42}, {"member": "bare rutile TiO₂(110)", "note": "A reacted structure lies 1.2 eV lower in r²SCAN+rVV10. Its own record lists doubts.", "r²SCAN+rVV10": 2.12, "PBEsol": 2.12, "HSE06+D3(BJ)": 2.28}, {"member": "bare tetragonal W₂N(001), of the β-Mo₂N type", "note": "A reacted structure lies 0.8 eV lower in PBEsol. Its own record lists doubts.", "PBEsol": 3.19, "r²SCAN+rVV10": 2.99, "RPBE": 2.62}, {"member": "bare β-Mo₂N(001)", "note": "A reacted structure lies 0.6 eV lower in PBEsol. In r²SCAN+rVV10 and RPBE its lone adatom is another, from a wider search. Its own record lists doubts.", "PBEsol": 2.87, "r²SCAN+rVV10": 2.52, "RPBE": 2.13}, {"member": "bare θ-TaN(0001), ending in Ta", "note": "Its own record lists doubts.", "PBEsol": 2.25, "r²SCAN+rVV10": 2.77, "RPBE": 2.21}, {"member": "graphene", "note": "Its own record lists doubts.", "r²SCAN+rVV10": -0.38, "PBEsol": -0.34, "rev-vdW-DF2": -0.54}, {"member": "monolayer 1T-HfS₂", "r²SCAN+rVV10": 0.07, "PBEsol": 0.23, "rev-vdW-DF2": -0.11, "HSE06+D3(BJ)": 0.18}, {"member": "monolayer MoSe₂", "note": "A reacted structure lies 5.2 eV lower in r²SCAN+rVV10. Its own record lists doubts.", "r²SCAN+rVV10": -0.24, "PBEsol": -0.18, "rev-vdW-DF2": -0.4, "HSE06+D3(BJ)": 0.07}, {"member": "monolayer MoS₂", "note": "A reacted structure lies 4.0 eV lower in r²SCAN+rVV10. In PBEsol and rev-vdW-DF2 its lone adatom is another, from a wider search. Its own record lists doubts.", "r²SCAN+rVV10": 0.29, "PBEsol": 0.45, "rev-vdW-DF2": 0.19, "HSE06+D3(BJ)": 0.48}, {"member": "monolayer MoTe₂", "note": "A reacted structure lies 3.3 eV lower in r²SCAN+rVV10. Its own record lists doubts.", "r²SCAN+rVV10": -0.47, "PBEsol": -0.09, "rev-vdW-DF2": -0.32, "HSE06+D3(BJ)": 0.41}, {"member": "monolayer WSe₂", "note": "Its own record lists doubts.", "r²SCAN+rVV10": -0.53, "PBEsol": -0.47, "rev-vdW-DF2": -0.68, "HSE06+D3(BJ)": -0.27}, {"member": "monolayer WS₂", "note": "Its own record lists doubts.", "r²SCAN+rVV10": 0.08, "PBEsol": 0.22, "rev-vdW-DF2": -0.06, "HSE06+D3(BJ)": 0.28}, {"member": "monolayer h-BN", "r²SCAN+rVV10": 0.23, "PBEsol": 0.29, "rev-vdW-DF2": 0.23, "HSE06+D3(BJ)": 0.29}, {"member": "α-cristobalite SiO₂(101) with 4.9 F per nm²", "note": "Its flat form's atoms differ in height by 1.8 Å, so that form isn't a level layer. A reacted structure lies 2.2 eV lower in r²SCAN+rVV10. Its own record lists doubts.", "r²SCAN+rVV10": 0.16, "HSE06+D3(BJ)": 0.36}, {"member": "α-cristobalite SiO₂(101) with 4.9 single silanols per nm²", "note": "Its flat form's atoms differ in height by 1.1 Å, so that form isn't a level layer. A reacted structure lies 8.5 eV lower in r²SCAN+rVV10. Its own record lists doubts.", "r²SCAN+rVV10": -0.4, "PBEsol": -0.61, "rev-vdW-DF2": -0.53, "HSE06+D3(BJ)": -0.23}, {"member": "β-Si₃N₄(10-10) with 4.5 NH₂ and 4.5 NH per nm²", "note": "Its flat form's atoms differ in height by 1.6 Å, so that form isn't a level layer. A reacted structure lies 4.1 eV lower in r²SCAN+rVV10. Its own record lists doubts.", "r²SCAN+rVV10": -0.43, "PBEsol": 0.06, "rev-vdW-DF2": -0.09, "HSE06+D3(BJ)": -0.2}]}, {"quantity": "binding per atom, against lone adatoms, in eV"}, {"quantity": "energy per atom over the bulk metal, in eV"}]}